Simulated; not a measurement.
{"material": "I4₁md NbP(101) on Cmcm Ta₃N₅(001)", "family": "metals on semiconductors and insulators", "design": {"substrate": "Ta3N5", "film": "NbP", "fit": 1}, "method": "One abrupt interface between two stoichiometric slabs in vacuum, at 0 K, with the film strained to the substrate. Indices are on the axes of each space group's standard setting. Each crystal was relaxed beforehand in r²SCAN+rVV10 in VASP. The learned potential PET-MAD ranked its faces and endings, and with D3 chose the arrangement, and but for magnetic metals and some other magnets set the film's thinning and inner displacements and each slab's far face, which DFT holds as they are. r²SCAN+rVV10 in our DFT code (PAW, 480 eV, dipole correction) relaxed up to 6 Å on each side of the interface, and the same atoms of each slab alone, for up to three pairs of endings. The values are those of the pair with the highest work of separation less the cost of its two cuts, which is the potential's less what the bare slabs gain in DFT. Band edges are those of the unstrained bulk crystals in HSE06, plus any spin–orbit shift from r²SCAN in VASP, lined up by the atoms' potentials in each slab's middle, and followed to the interface along any field there.", "check_against_measurements": {"summary": "The barriers were compared with published measurements on 249 pairs, whatever face was measured and with a pair's two barriers related by its measured gap, and were 0.45 eV off for electrons and 0.53 for holes (root mean square), with the largest misses on wide gaps. Their differences between two substrates under one metal beat predicting none, though for electrons only narrowly without the gaps of over 5 eV, but those between two metals on one substrate didn't: they were 0.44 eV off against 0.38, though 70% of those measured at 0.2 eV or more had the right sign. The works were compared with those of 62 pairs, mostly from liquid drops on ceramics or glass and then raised by 28% (the median by which the solid metals' calculated surface energies exceed their liquids' measured surface tensions), and were 0.76 J/m² too high on average, most of all on nitrides, SiC and diamond, and their differences were worse than predicting none (1.04 against 0.54 J/m²). The dipole is unchecked. Where two metals' barriers were calculated to differ by 0.65 eV or more, the measured difference was typically a third of that, so a ranking of metals is the calculation's, and may not hold in real contacts. The 25 electron barriers that were calculated at 0.6 eV or less, with 1.5 eV or more for holes, were 0.5 eV too low on average. About a fifth of the library was added after this comparison: most of its magnets, ordered alloys and semimetals, every crystal of over 24 atoms, and those with Pr, Nd or a noble gas. Eleven electron barriers with those metals, seven of them Cr's, were then 0.77 eV off, or 0.43 without Cr on BN, which was 2.2 eV too low. Three more were stopped unfinished.", "properties": {"electron barrier": {"bar": "missed, with an error in a change of substrate of 0.63 eV, against a bar of 0.40 and 1.31 for predicting no change", "least_change_taken_as_resolved": "0.65 eV"}, "hole barrier": {"bar": "missed, with an error in a change of substrate of 0.80 eV, against a bar of 0.40 and 1.71 for predicting no change", "least_change_taken_as_resolved": "0.8 eV"}}, "failed": {"a barrier's change between two metals on one substrate": "an error of 0.44 eV, against a bar of 0.40 and 0.38 for predicting no change", "work of separation": "an error in a change of 1.04 J/m², against a bar of 0.45 and 0.54 for predicting no change"}}, "known_limit": "Against measurements of liquid metals on crystals with a gap, this method's works of separation did worse than predicting no change. They are those of ideal, clean faces, and can be many times the measured ones, above all on diamond, SiC and nitrides. Our DFT code often warns that a k-mesh, which is shifted off Γ, lacks the crystal's symmetry. For 107 bulk crystals with that warning, the HSE06 gaps were within 0.1 eV of VASP's. Its effect on the slabs is untested.", "warnings": ["Nothing tests how far the two crystals would react in time, or whether this interface could be grown. Other faces, endings or oxygen contents can give very different values."], "caution": "Some of these results are doubtful; see the notes after them.", "substrate": {"formula": "Ta3N5", "space_group": "Cmcm", "lattice_lengths_A": [3.874, 10.24, 10.272], "face": "(001)", "cells_in_the_ending": 1, "outer_planes_before_relaxing": "TaN, N at 0.6 Å, TaN at 2.0 Å", "on_the_relaxed_bare_face": "each element's outermost atom lies at a depth of 0.0 Å for N and 0.2 Å for Ta", "hse06_gap_eV": 2.24, "r2scan_rvv10_gap_without_spin_orbit_coupling_eV": 1.58, "spin_orbit_coupling_included": true, "bare_ionisation_energy_eV": 5.39, "bare_electron_affinity_eV": 3.15}, "film": {"formula": "NbP", "space_group": "I4_1md", "lattice_lengths_A": [3.334, 3.334, 11.399], "face": "(101)", "cells_in_the_ending": 1, "outer_planes_before_relaxing": "P, Nb at 0.5 Å, Nb at 1.3 Å, P at 2.4 Å", "on_the_relaxed_bare_face": "each element's outermost atom lies at a depth of 0.0 Å for P and 0.5 Å for Nb", "note": "The lattice lengths are the unstrained crystal's, and the bare levels the strained film's.", "bare_work_function_eV": 4.47}, "fit": "3 cells of NbP(101) on 3 of Ta₃N₅(001), with [13-1] along [310], in 59.5 Å² and 168 atoms; the film is strained by +2.4% and −2.1% in the plane and −0.1% along its normal", "values": {"electron_barrier_eV": 0.07, "hole_barrier_eV": 2.16, "work_of_separation_J_per_m2": 2.14, "shortest_distance_across_A": 1.68, "interface_dipole_eV": 1.25}, "standard_errors": {"electron_barrier_eV": 0.2, "hole_barrier_eV": 0.2, "interface_dipole_eV": 0.2}, "definitions": {"electron_barrier_eV": "The substrate's conduction edge less the Fermi level.", "hole_barrier_eV": "The Fermi level less the substrate's valence edge.", "work_of_separation_J_per_m2": "The energy to part the interface into two relaxed slabs, with the film still strained.", "shortest_distance_across_A": "The shortest distance between an atom of the substrate and one of the film.", "interface_dipole_eV": "How far joining raises the film's levels against the substrate's, from where a common vacuum level puts them.", "standard_errors": "Rough allowances for tied endings, a field in a slab, charge in r²SCAN's bands or a semimetal's gap on the k-mesh. They aren't statistical, and leave out the method's own error."}, "search": ["the learned potential PET-MAD, with D3's dispersion, relaxed 32 placings of 2 pairs of endings, and has a work of separation of 2.28 J/m² for this one", "Ta₃N₅ ends, before relaxing and in one cell of its face, in TaN, N at 0.6 Å, TaN at 2.0 Å", "NbP ends, before relaxing and in one cell of its face, in P, Nb at 0.5 Å, Nb at 1.3 Å, P at 2.4 Å"], "other_endings": ["in the same DFT with NbP ending in P, P at 0.8 Å, Nb at 1.3 Å, Nb at 2.1 Å, which ranks 0.44 J/m² behind: electron barrier 0.99 eV, hole barrier 1.25 eV, dipole +1.39 eV and work of separation 1.88 J/m², with a bare work function of 5.52 eV for NbP and P–N nearest across (its joined cell's furthest atom, of Ta, moved 0.45 Å)"], "bonding": "shortest distance across 1.68 Å (P–N, the film's atom first); contacts within 1.17 times their covalent radii and 0.7 Å of both atoms' shortest: P–N 3.4 per nm² at 1.68–1.82 Å, Nb–N 11.8 per nm² at 2.00–2.59 Å, P–Ta 1.7 per nm² at 2.42 Å, Nb–Ta 5.0 per nm² at 2.75–3.21 Å", "structure": {"cell_A": [[5.811, 5.12, 0.0], [-5.811, 5.12, 0.0], [0.0, 0.0, 50.4]], "symbols": "Ta N N Ta N N N Ta Ta N N Ta N N N Ta Ta N N Ta N N N Ta Ta N N Ta N N N Ta Ta N N Ta N N N Ta Ta N N Ta N N N Ta Ta N N Ta N N N Ta Ta N N Ta N N N Ta Ta N N Ta N N N Ta Ta N N Ta N N N Ta Ta N N Ta N N N Ta Ta N N Ta N N N Ta Ta N N Ta N N N Ta Ta N N Ta N N N Ta Ta N N Ta N N N Ta P Nb Nb P P Nb Nb P P Nb Nb P P Nb Nb P P Nb Nb P P Nb Nb P P Nb Nb P P Nb Nb P P Nb Nb P P Nb Nb P P Nb Nb P P Nb Nb P", "substrate_atoms": 120, "positions_from_the_learned_potential_A": [[1.93, 6.58, 6.78], [-0.0, 7.14, 6.52], [-0.0, 9.94, 7.24], [-0.0, 8.36, 8.34], [1.94, 7.63, 8.45], [0.0, 9.78, 9.85], [-0.0, 7.11, 10.25], [1.94, 6.5, 10.45], [0.0, 8.87, 11.66], [1.94, 8.28, 11.8], [1.94, 5.6, 12.27], [1.94, 7.14, 13.62], [-0.0, 7.81, 13.62], [1.94, 5.6, 14.96], [1.94, 8.28, 15.43], [0.0, 8.87, 15.57], [1.94, 6.49, 16.8], [0.0, 7.08, 16.94], [-0.0, 9.76, 17.41], [-0.0, 8.22, 18.75], [1.94, 7.55, 18.75], [-0.0, 9.76, 20.1], [0.0, 7.08, 20.56], [1.94, 6.49, 20.7], [0.0, 8.87, 21.94], [1.94, 8.28, 22.08], [1.94, 5.6, 22.54], [1.94, 7.14, 23.89], [-0.0, 7.81, 23.89], [1.94, 5.6, 25.23], [1.94, 8.28, 25.7], [0.0, 8.87, 25.84], [1.88, 6.54, 27.01], [0.02, 7.05, 27.07], [-0.04, 9.76, 27.77], [-0.08, 8.51, 29.38], [1.78, 7.71, 28.99], [-0.37, 9.41, 31.28], [-0.18, 6.66, 30.99], [1.81, 6.2, 30.39], [-1.94, 6.58, 6.78], [1.93, 2.02, 6.52], [1.94, 4.82, 7.24], [1.94, 3.24, 8.34], [-1.94, 7.63, 8.45], [1.94, 4.66, 9.85], [1.94, 1.99, 10.25], [-1.93, 6.5, 10.45], [1.94, 3.75, 11.66], [-1.94, 8.28, 11.8], [-1.94, 5.6, 12.27], [-1.94, 7.14, 13.62], [1.94, 2.69, 13.62], [-1.94, 5.6, 14.96], [-1.94, 8.28, 15.43], [1.94, 3.75, 15.57], [-1.94, 6.49, 16.8], [1.94, 1.96, 16.94], [1.94, 4.64, 17.41], [1.94, 3.1, 18.75], [-1.94, 7.55, 18.75], [1.94, 4.64, 20.1], [1.94, 1.96, 20.56], [-1.94, 6.49, 20.7], [1.94, 3.75, 21.94], [-1.94, 8.28, 22.08], [-1.94, 5.6, 22.54], [-1.94, 7.14, 23.89], [1.94, 2.69, 23.89], [-1.94, 5.6, 25.23], [-1.94, 8.28, 25.7], [1.94, 3.75, 25.84], [-1.86, 6.54, 27.02], [1.94, 1.91, 27.11], [1.93, 4.68, 27.72], [1.96, 3.06, 28.85], [-1.86, 7.71, 28.89], [1.76, 4.2, 30.43], [-3.79, 6.09, 30.18], [-1.81, 5.84, 29.98], [-0.0, 1.46, 6.78], [-1.94, 2.02, 6.52], [-1.94, 4.82, 7.24], [-1.94, 3.24, 8.34], [-0.0, 2.51, 8.45], [-1.94, 4.66, 9.85], [-1.94, 1.99, 10.25], [0.0, 1.38, 10.45], [-1.94, 3.75, 11.66], [-0.0, 3.16, 11.8], [0.0, 0.48, 12.27], [0.0, 2.02, 13.62], [-1.94, 2.69, 13.62], [0.0, 0.48, 14.96], [-0.0, 3.16, 15.43], [-1.94, 3.75, 15.57], [-0.0, 1.37, 16.8], [-1.94, 1.96, 16.94], [-1.94, 4.64, 17.41], [-1.94, 3.1, 18.75], [0.0, 2.43, 18.75], [-1.94, 4.64, 20.1], [-1.94, 1.96, 20.56], [-0.0, 1.37, 20.7], [-1.94, 3.75, 21.94], [-0.0, 3.16, 22.08], [0.0, 0.48, 22.54], [0.0, 2.02, 23.89], [-1.94, 2.69, 23.89], [0.0, 0.48, 25.23], [-0.0, 3.16, 25.7], [-1.94, 3.75, 25.84], [-0.0, 1.35, 27.06], [-1.95, 2.01, 27.18], [-1.9, 4.78, 27.99], [-1.95, 2.95, 29.06], [0.04, 2.35, 28.94], [-1.43, 4.02, 30.6], [3.83, 6.35, 30.31], [0.03, 1.1, 30.59], [1.71, 7.68, 43.88], [-2.02, 5.97, 42.68], [1.21, 5.97, 42.04], [-0.63, 7.68, 41.52], [2.49, 7.68, 40.66], [-1.02, 5.97, 39.62], [2.09, 5.97, 38.82], [0.31, 7.68, 38.28], [-2.38, 2.56, 37.5], [-0.1, 5.98, 36.43], [3.02, 5.96, 35.64], [1.23, 7.69, 35.1], [-1.46, 6.03, 34.28], [0.79, 6.02, 33.25], [-1.52, 7.78, 32.34], [2.23, 7.74, 32.22], [-4.1, 5.97, 43.88], [3.79, 4.26, 42.68], [-4.6, 4.27, 42.04], [-0.63, 0.85, 41.52], [-3.32, 5.97, 40.66], [4.79, 4.26, 39.62], [-3.72, 4.27, 38.82], [0.31, 0.85, 38.28], [-2.38, 5.97, 37.5], [-0.08, 9.39, 36.44], [-2.77, 4.27, 35.63], [-4.57, 5.97, 35.13], [4.38, 4.23, 34.33], [0.83, 9.49, 33.23], [3.93, 5.9, 32.54], [-3.46, 6.09, 31.97], [1.71, 4.27, 43.88], [-2.02, 2.55, 42.68], [1.21, 2.56, 42.04], [-0.63, 4.26, 41.52], [2.49, 4.27, 40.66], [-1.02, 2.56, 39.62], [2.09, 2.56, 38.82], [0.31, 4.26, 38.28], [3.43, 4.27, 37.5], [-0.09, 2.55, 36.44], [-2.78, 7.68, 35.63], [1.21, 4.27, 35.07], [-1.44, 2.51, 34.33], [0.8, 2.47, 33.3], [-1.79, 4.23, 32.56], [2.12, 4.15, 32.06]], "relaxed_positions_A": [[1.93, 6.58, 6.78], [-0.0, 7.14, 6.52], [-0.0, 9.94, 7.24], [-0.0, 8.36, 8.34], [1.94, 7.63, 8.45], [0.0, 9.78, 9.85], [-0.0, 7.11, 10.25], [1.94, 6.5, 10.45], [0.0, 8.87, 11.66], [1.94, 8.28, 11.8], [1.94, 5.6, 12.27], [1.94, 7.14, 13.62], [0.0, 7.81, 13.62], [1.94, 5.6, 14.96], [1.94, 8.28, 15.43], [0.0, 8.87, 15.57], [1.94, 6.49, 16.8], [0.0, 7.08, 16.94], [0.0, 9.76, 17.41], [0.0, 8.22, 18.75], [1.94, 7.55, 18.75], [0.0, 9.76, 20.1], [0.0, 7.08, 20.56], [1.94, 6.49, 20.7], [0.0, 8.87, 21.94], [1.94, 8.28, 22.08], [1.94, 5.6, 22.54], [1.94, 7.14, 23.89], [0.0, 7.81, 23.89], [1.94, 5.6, 25.23], [1.94, 8.28, 25.7], [0.0, 8.87, 25.84], [1.88, 6.55, 27.01], [0.01, 7.05, 27.08], [-0.03, 9.74, 27.74], [-0.1, 8.52, 29.41], [1.78, 7.73, 28.99], [-0.35, 9.34, 31.33], [-0.2, 6.63, 31.04], [1.8, 6.26, 30.38], [-1.94, 6.58, 6.78], [1.93, 2.02, 6.52], [1.94, 4.82, 7.24], [1.94, 3.24, 8.34], [-1.94, 7.63, 8.45], [1.94, 4.66, 9.85], [1.94, 1.99, 10.25], [-1.93, 6.5, 10.45], [1.94, 3.75, 11.66], [-1.94, 8.28, 11.8], [-1.94, 5.6, 12.27], [-1.94, 7.14, 13.62], [1.94, 2.69, 13.62], [-1.94, 5.6, 14.96], [-1.94, 8.28, 15.43], [1.94, 3.75, 15.57], [-1.94, 6.49, 16.8], [1.94, 1.96, 16.94], [1.94, 4.64, 17.41], [1.94, 3.1, 18.75], [-1.94, 7.55, 18.75], [1.94, 4.64, 20.1], [1.94, 1.96, 20.56], [-1.94, 6.49, 20.7], [1.94, 3.75, 21.94], [-1.94, 8.28, 22.08], [-1.94, 5.6, 22.54], [-1.94, 7.14, 23.89], [1.94, 2.69, 23.89], [-1.94, 5.6, 25.23], [-1.94, 8.28, 25.7], [1.94, 3.75, 25.84], [-1.87, 6.55, 27.03], [1.94, 1.95, 27.11], [1.9, 4.68, 27.73], [1.95, 3.09, 28.87], [-1.87, 7.73, 28.89], [1.77, 4.24, 30.44], [-3.79, 6.13, 30.2], [-1.82, 5.83, 30.0], [-0.0, 1.46, 6.78], [-1.94, 2.02, 6.52], [-1.94, 4.82, 7.24], [-1.94, 3.24, 8.34], [-0.0, 2.51, 8.45], [-1.94, 4.66, 9.85], [-1.94, 1.99, 10.25], [0.0, 1.38, 10.45], [-1.94, 3.75, 11.66], [0.0, 3.16, 11.8], [0.0, 0.48, 12.27], [0.0, 2.02, 13.62], [-1.94, 2.69, 13.62], [0.0, 0.48, 14.96], [0.0, 3.16, 15.43], [-1.94, 3.75, 15.57], [0.0, 1.37, 16.8], [-1.94, 1.96, 16.94], [-1.94, 4.64, 17.41], [-1.94, 3.1, 18.75], [0.0, 2.43, 18.75], [-1.94, 4.64, 20.1], [-1.94, 1.96, 20.56], [0.0, 1.37, 20.7], [-1.94, 3.75, 21.94], [0.0, 3.16, 22.08], [0.0, 0.48, 22.54], [0.0, 2.02, 23.89], [-1.94, 2.69, 23.89], [0.0, 0.48, 25.23], [0.0, 3.16, 25.7], [-1.94, 3.75, 25.84], [-0.01, 1.35, 27.09], [-1.95, 2.01, 27.17], [-1.9, 4.77, 27.97], [-1.93, 2.96, 29.06], [0.05, 2.34, 28.94], [-1.45, 4.01, 30.63], [3.83, 6.37, 30.33], [0.01, 1.03, 30.58], [1.72, 7.68, 43.94], [-2.01, 5.97, 42.74], [1.22, 5.98, 42.1], [-0.62, 7.68, 41.58], [2.5, 7.68, 40.71], [-1.01, 5.97, 39.68], [2.1, 5.98, 38.88], [0.32, 7.68, 38.34], [-2.37, 2.56, 37.55], [-0.1, 5.98, 36.48], [3.02, 5.97, 35.71], [1.24, 7.69, 35.16], [-1.46, 6.03, 34.33], [0.8, 6.01, 33.3], [-1.55, 7.74, 32.38], [2.22, 7.71, 32.27], [-4.09, 5.98, 43.94], [3.8, 4.26, 42.74], [-4.59, 4.27, 42.1], [-0.62, 0.85, 41.58], [-3.31, 5.97, 40.71], [4.8, 4.27, 39.68], [-3.71, 4.27, 38.88], [0.32, 0.85, 38.34], [-2.37, 5.97, 37.55], [-0.09, 9.39, 36.49], [-2.76, 4.26, 35.7], [-4.56, 5.97, 35.15], [4.36, 4.25, 34.38], [0.81, 9.46, 33.26], [3.92, 5.9, 32.55], [-3.49, 6.1, 32.0], [1.72, 4.27, 43.94], [-2.01, 2.56, 42.74], [1.22, 2.56, 42.1], [-0.62, 4.27, 41.58], [2.5, 4.27, 40.71], [-1.01, 2.56, 39.68], [2.1, 2.56, 38.88], [0.32, 4.27, 38.34], [3.44, 4.27, 37.55], [-0.1, 2.56, 36.47], [-2.79, 7.69, 35.7], [1.23, 4.27, 35.13], [-1.45, 2.51, 34.36], [0.81, 2.5, 33.33], [-1.82, 4.26, 32.58], [2.13, 4.15, 32.08]], "largest_force_eV_per_A": 0.073}, "notes_on_the_results": {"warnings": ["The Fermi level has reached r²SCAN's own conduction band, whose carriers hold it back, so the barriers are less sure. The edges are read just behind the relaxed atoms."]}, "run_times": ["structure search with the learned potential PET-MAD and D3 (168 atoms): 372 s on 16 vCPUs (AMD EPYC).", "r²SCAN+rVV10 potentials and edges of a bulk crystal in our DFT code (16 atoms): 6 s on 16 vCPUs (AMD EPYC).", "HSE06 band edges of a bulk crystal in our DFT code (16 atoms): 13 s on 16 vCPUs (AMD EPYC).", "r²SCAN+rVV10 relaxation of a slab in our DFT code, 5 runs (48 to 168 atoms): 62 to 359 s each on 16 vCPUs (Intel Xeon).", "r²SCAN+rVV10 single point of a slab in our DFT code, 5 runs (48 to 168 atoms): 37 to 433 s each on 16 vCPUs (AMD EPYC, Intel Xeon)."]}